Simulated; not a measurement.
{"formula": "GaNb3(PO4)6", "space_group": "R3", "property": "lattice thermal conductivity", "of": {"temperature_K": 300}, "method": {"name": "the phonons' Boltzmann equation with three-phonon, four-phonon and isotope scattering, and wave-like tunnelling between branches, on forces from r²SCAN", "program": "The DFT code, and phono3py 4.13, with our own scripts for the force constants, the four-phonon rates and the isotopes' scattering", "known_error": "In our test of r²SCAN near 300 K on 44 crystals that are bonded in three dimensions, it lay typically 13% above single crystals' measured values and 50% above polycrystals', and one in ten was off by a factor of 2. Our first tests had four-phonon rates from the quartic constants alone. With this record's method, on r²SCAN's or r²SCAN+rVV10's forces from the DFT code, 68 crystals' conductivities near 300 K lay a median of 12% above their measured values, and missed them by a factor of 1.3 on average. Most of those have no molecular ion."}, "notes": ["The crystal is taken as perfectly ordered, and any mixing of its elements on one kind of site, as in a solid solution, would usually lower the conductivity, and greatly if their masses differ widely.", "The conductivity is a mean over directions, for the perfect lattice as it is at 0 K, whether or not that survives to this temperature.", "The force constants were fitted to the forces in 92 randomly displaced supercells, with Born charges found by perturbation theory with r²SCAN.", "The strongest bonds set the cubic forces' share, which says little of a loosely held atom.", "The carriers' medians are weighted by the heat that each mode carries, and that of the free path needn't be the product of the other two. These medians follow whichever modes still carry the heat, so more scattering can raise them.", "Branches are counted from the lowest at each wavevector.", "The phonons' mesh has 225 wavevectors, and a listed mode's share of the heat is that of all its equivalent wavevectors together. The modes nearest Γ also stand for the longer waves that the mesh misses, so their shares, and those of the lowest frequencies, depend on the mesh. The four-phonon rates are sampled at random, so the lifetime and share of a mode that is scattered mostly that way can be far off.", "Tunnelling between branches is in the conductivity, and is left out of the shares of the heat and of the medians.", "An element's sites are numbered in the order in which the structure lists them.", "Wavevectors q are in the reciprocal axes of the conventional cell.", "The remaining notes are on the crystal's structure and ground state.", "In a wide-gap oxide of Ti, V, Nb, Ta, Mo or W, the gap in r²SCAN is typically 0 to 15% below the measured edge of absorption, by our tests."], "structure": {"cell": {"a": 8.607, "c": 22.185}, "sites": [["Ga", "3a", 0, 0, 0.0011], ["Nb", "3a", 0, 0, 0.2181], ["Nb", "3a", 0, 0, 0.4997], ["Nb", "3a", 0, 0, 0.7156], ["P", "9b", 0.0045, 0.726, 0.1054], ["P", "9b", 0.0101, 0.2917, 0.6089], ["O", "9b", 0.0127, 0.1936, 0.2665], ["O", "9b", 0.0191, 0.1938, 0.552], ["O", "9b", 0.0463, 0.8364, 0.7629], ["O", "9b", 0.0541, 0.8468, 0.052], ["O", "9b", 0.1551, 0.682, 0.117], ["O", "9b", 0.1614, 0.6882, 0.8304], ["O", "9b", 0.1718, 0.465, 0.3292], ["O", "9b", 0.182, 0.4631, 0.6169]], "relaxed_in": "r²SCAN", "starting_structure": "a guess, made by putting other elements into another crystal's structure, and relaxing or resizing it with learned potentials"}, "values": {"conductivity_W_per_m_K": 1.8, "conductivity_by_axis_W_per_m_K": {"a": 1.9, "b": 1.9, "c": 1.6}, "isotopically_pure_conductivity_W_per_m_K": 1.8, "conductivity_in_100_nm_grains_W_per_m_K": 1.6, "conductivity_by_axis_within_one_100_nm_grain_W_per_m_K": {"a": 1.7, "b": 1.7, "c": 1.5}, "frequency_below_which_heat_is_carried_in_100_nm_grains_cm-1": {"50%": 89, "90%": 248}, "percent_of_heat_by_the_lowest_three_branches_in_100_nm_grains": 36, "lattice_thermal_diffusivity_mm2_per_s": 0.92, "isochoric_heat_capacity_MJ_per_m3_K": 1.91, "heat_carriers": {"median_free_path_nm": null, "median_speed_km_per_s": 2.3, "median_lifetime_ps": null, "percent_of_heat_capacity_that_carries_half_the_heat": null}, "frequency_below_which_heat_is_carried_cm-1": {"50%": 80, "90%": 234}, "percent_of_heat_by_frequency_cm-1": {"0 to 50": 35, "50 to 100": 25, "100 to 150": 18, "150 to 200": 8, "200 to 250": 5, "250 to 300": 2, "300 to 350": 2, "over 350": 5}, "percent_of_heat_by_branch": {"1": 14, "2": 23, "3": 5, "4": 3, "5": 6, "6": 6, "7 to 102": 43}, "modes_that_carry_the_most_heat": [{"branch": 2, "at": "q = (1/5, 0, 0)", "equivalent_wavevectors": 6, "frequency_cm-1": 38, "speed_km_per_s": 4.2, "lifetime_ps": null, "percent_of_heat": null}, {"branch": 2, "at": "q = (0, 1/5, 1/3)", "equivalent_wavevectors": 6, "frequency_cm-1": 39, "speed_km_per_s": 3.5, "lifetime_ps": null, "percent_of_heat": null}, {"branch": 1, "at": "q = (0, 1/5, 1/3)", "equivalent_wavevectors": 6, "frequency_cm-1": 31, "speed_km_per_s": 3.3, "lifetime_ps": null, "percent_of_heat": null}, {"branch": 1, "at": "q = (1/5, 0, 0)", "equivalent_wavevectors": 6, "frequency_cm-1": 32, "speed_km_per_s": 3.3, "lifetime_ps": null, "percent_of_heat": null}, {"branch": 1, "at": "q = (1/5, 0, 1/3)", "equivalent_wavevectors": 6, "frequency_cm-1": 34, "speed_km_per_s": 3.4, "lifetime_ps": null, "percent_of_heat": null}, {"branch": 2, "at": "q = (0, 0, 1/3)", "equivalent_wavevectors": 2, "frequency_cm-1": 20, "speed_km_per_s": 4.0, "lifetime_ps": null, "percent_of_heat": null}, {"branch": 2, "at": "q = (1/5, 0, 1/3)", "equivalent_wavevectors": 6, "frequency_cm-1": 44, "speed_km_per_s": 3.6, "lifetime_ps": null, "percent_of_heat": null}, {"branch": 1, "at": "q = (0, 0, 1/3)", "equivalent_wavevectors": 2, "frequency_cm-1": 20, "speed_km_per_s": 4.0, "lifetime_ps": null, "percent_of_heat": null}], "heat_capacity_weighted_anharmonic_linewidth_percent_of_frequency": 2.7, "cubic_forces_at_classical_thermal_displacements_percent_of_harmonic": 13, "four_phonon_percent_of_heat_carrying_phonons_scattering": 16, "tunnelling_percent_of_conductivity": 38}, "ground_state": {"method": "r²SCAN", "program": "dft", "energy_above_hull_meV_per_atom": 0, "magnetic_order": "none"}, "notes_on_the_results": {"notes": ["The isotopes' scattering is by Tamura's formula, with each atom's density of modes from our own sum over 9,803 wavevectors, in place of phono3py's widths.", "The four-phonon rates are our own sum of the golden rule. Beside the quartic constants, their amplitude has the cubic ones in second order, which cancel much of the quartic term where stiff bonds swing.", "Resonances, which the three-phonon rates already count, are subtracted from the four-phonon ones, and a rate that then falls below zero is set to zero.", "The mean conductivity may not be converged, since in the relaxation-time approximation it changes by 13% between a coarser mesh of phonons and this one.", "The conductivity along c may not be converged, since the mesh of phonons has no more wavevectors along c than the coarser one that checks it.", "The values along a and b are rough, since in the relaxation-time approximation they change by 21% between a coarser mesh of phonons and this one.", "In a piezoelectric crystal single modes' lifetimes are sensitive to the dynamical quadrupoles, which are left out. So the listed modes have no lifetimes or shares of the heat, and only the speed is given for the carriers.", "The conductivity would be 14% higher without four-phonon scattering, and 1% lower in the relaxation-time approximation.", "Our own correction for the longest sound waves, which phono3py's mesh samples poorly, gives 7% of the conductivity.", "The grains' walls are taken to scatter every phonon. The conductivity in grains includes 0.67 W/(m K) of tunnelling, which was calculated again with the walls' scattering added to the modes' widths. The values by axis within one grain include tunnelling.", "Tunnelling isn't calculated again for the mean values without four-phonon scattering and with one isotope of each element, but is held at 0.67 W/(m K).", "By the fitted force constants, the lowest optical mode at Γ is 50 cm⁻¹, with 90% of its kinetic energy on O (19% on O7 and 18% on O4); and the lowest mode of the waves that double the cell, at q = (1/2, 0, 1/2), is 37 cm⁻¹, with 75% of its kinetic energy on O (16% on O4 and 14% on O3) and 15% on P (10% on P1). Under 40 cm⁻¹ the fit can be off by tens of cm⁻¹, and can hide a weak instability. A mode can be low because its atoms are heavy, so these shares needn't show which atom is held most loosely.", "A separate calculation of its harmonic spectrum, by frozen waves, found no imaginary mode at its own wavevectors."]}, "run_times": {"this_property": ["Drawing of randomly displaced supercells: 6 s on 4 vCPUs (AMD EPYC).", "r²SCAN single point, 96 runs: from 8 s (102 atoms, 2 k-points) to 73 s (170 atoms, 4 k-points) on 16 vCPUs (Intel Xeon), summing to 45 min.", "r²SCAN DFPT permittivity and Born charges with their ground state (34 atoms, 25 k-points, further k-points of its own for the field's response): 36 s on 16 vCPUs (Intel Xeon).", "phono3py and our own script, phonon Boltzmann transport with three-phonon scattering and randomly sampled four-phonon processes, after a fit of force constants to given forces (34 atoms, 225 three-phonon q-points): 22 min on 16 vCPUs (Intel Xeon).", "Together these used 18 vCPU-hours."]}}